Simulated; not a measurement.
{"formula": "PbAu2S4", "space_group": "I4_1/a", "property": "band gap", "method": {"name": "HSE06, without phonons or spin–orbit coupling, but for the values that name the coupling", "program": "dft", "known_error": "In our tests on 27 semiconductors to which it gave under 1 eV, HSE06 missed the measured gap by 0.2 eV on average."}, "notes": ["HSE06's band edges were sought on its k-mesh, at points where the ground state's bands lie at or near their edges, and where its own levels pointed to a narrower gap. So a place that symmetry doesn't fix is usually taken from those bands, and is only rough.", "The change that spin–orbit coupling makes to the gap is from HSE06 made self-consistent with it.", "Coordinates of k are in the reciprocal axes of the conventional cell."], "structure": {"origin_choice": 2, "cell": {"a": 7.188, "c": 12.123}, "sites": [["Pb", "4a", 0, 0.25, 0.125], ["Au", "8d", 0, 0, 0.5], ["S", "16f", 0.1444, 0.0339, 0.3248]], "relaxed_in": "r²SCAN", "starting_structure": "a guess, made by putting other elements into another crystal's structure, and relaxing or resizing it with learned potentials"}, "values": {"band_gap_eV": 0.69, "gap_type": "indirect", "valence_top_at": "near k = (0.48, 0.18, 0)", "conduction_bottom_at": "Γ", "least_direct_gap_eV": 0.99, "least_direct_gap_at": "Γ", "band_gap_with_spin_orbit_eV": 0.7, "least_direct_gap_with_spin_orbit_eV": 1.01}, "ground_state": {"method": "r²SCAN", "program": "dft", "energy_above_hull_meV_per_atom": 12, "band_gap_eV": 0.27, "band_gap_with_spin_orbit_eV": 0.27, "magnetic_order": "none"}, "notes_on_the_results": {"notes": ["The coupling changes the ground state's gap by at most a third, and on average narrows its direct gaps by under a third of the least one, so the bands are taken not to be inverted by it."]}, "run_times": {"this_property": ["HSE06 single point with band energies, 6 runs (14 atoms): from 16 s (32 k-points, bands at 3 k-points) to 49 s (4×4×4 k-mesh, bands at 3 k-points) on 16 vCPUs, summing to 3.5 min.", "HSE06+SOC single point with band energies (14 atoms, 32 k-points, bands at 1 k-point): 1.9 min on 32 vCPUs (Intel Xeon).", "Together these used 2.0 vCPU-hours."]}}